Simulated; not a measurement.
{"formula": "RaTl3", "space_group": "P6_3/mmc", "property": "plasma frequency and Fermi velocity", "method": {"name": "r²SCAN", "program": "The DFT code and BoltzTraP2 26.3.1", "known_error": "In our tests on 28 metals, its plasma frequencies missed the measured ones by 13% in the median and were mostly too high, most of all in the magnets Fe and FeSn, at 1.7 and 2.6 times the measured."}, "notes": ["BoltzTraP2 interpolated the bands from 190 irreducible k-points. The sums over the Fermi surface are at 300 K, without spin–orbit coupling. The plasma frequency is Drude's, unscreened. All electrons are taken to have one mean free path λ, which isn't calculated. Correlations that make electrons heavier are left out.", "The remaining notes are on the crystal's structure and ground state.", "Rough estimates, from structures that learned potentials relaxed, put some other structures of this formula higher, and DFT didn't calculate them.", "Nearly all the compounds of Ra from which the hull is built are copies of like elements' compounds, so a missing competing phase is likelier than usual."], "values": {"plasma_frequency_eV": 3.57, "rms_fermi_velocity_1e5_m_per_s": 5.52, "resistivity_times_mean_free_path_1e-16_ohm_m2": 22.8, "lowest_plasma_frequency_eV": 2.69, "highest_plasma_frequency_eV": 4.87, "resistivity_times_mean_free_path_along_best_axis_1e-16_ohm_m2": 13.7, "resistivity_times_mean_free_path_along_worst_axis_1e-16_ohm_m2": 34.2}, "structure": {"cell": {"a": 7.972, "c": 5.188}, "sites": [["Ra", "2c", "1/3", "2/3", 0.25], ["Tl", "6h", 0.8581, 0.7162, 0.25]], "relaxed_in": "r²SCAN", "starting_structure": "a guess, made by putting other elements into another crystal's structure, with its cell estimated from like compounds, by learned potentials and a fit to DFT's volumes"}, "ground_state": {"method": "r²SCAN", "program": "dft", "energy_above_hull_meV_per_atom": 12, "magnetic_order": "none"}, "notes_on_the_results": {"notes": ["The plasma frequency is 2.69 eV in the ab plane and 4.87 along c, with a root mean square of 3.57. On their own k-mesh, these sums have 0.57 states per eV and atom at the Fermi level.", "The resistivity times λ is 34.2 × 10⁻¹⁶ Ω m² in the ab plane and 13.7 along c, with a harmonic mean of 22.8."]}, "run_times": {"this_property": ["r²SCAN single point with band energies (8 atoms, 200 k-points, bands at 35 k-points): 44 s on 4 vCPUs (Intel Xeon).", "r²SCAN single point with band energies, 4 runs (8 atoms, 200 k-points): from 10 s (bands at 84 k-points) to 37 s (bands at 320 k-points) on 16 vCPUs (Intel Xeon), summing to 1.8 min.", "BoltzTraP2, band interpolation and Boltzmann transport, 3 runs (8 atoms, 7 bands): from 3 s (35 irreducible k-points) to 5 s (190 irreducible k-points) on 4 vCPUs (AMD EPYC), summing to 13 s.", "Together these used 33 vCPU-minutes."]}}